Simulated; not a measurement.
{"formula": "Sc6BTe5", "space_group": "C2/m", "property": "magnetic ground state among collinear orders", "method": {"name": "r²SCAN", "program": "dft", "known_error": "On metals with no moment on V to Ni or in an f shell in our tests, it told rightly whether a magnet has a net moment or is an antiferromagnet in 4 of 7, gave moments to 7 of 18 that have no magnetic order, and made weak magnets' moments several times too large. Its competing phases and elements may have used any of our builds. Put on one zero, their energies agreed within 0.13 meV per atom in nine of ten, but about one magnetic run in fifty ended in another state."}, "notes": ["The moments are spins alone, and a site's is that within a sphere whose radius is about 0.4 of its atom's shortest bond.", "A label such as Sc1 counts that element's sites, in the structure's order.", "The values with spin–orbit coupling rest on a further run, with no atom moved and the spins started along c. All the others leave it out."], "caution": "Some of these results are doubtful; see the notes after them.", "values": {"magnetic_order": "antiferromagnetic", "kind_of_order_is_decided_in_this_method": true, "net_moment_μB_per_formula_unit": 0.0, "site_moments_μB": {"Sc1": [0.2, -0.2], "Sc2": [0.2, -0.2], "B": [0.13, -0.13]}, "with_spin_orbit": {"sizes_of_spin_moments_μB": {"Sc": 0.19}}, "without_it_on_the_same_k_points": {"sizes_of_spin_moments_μB": {"Sc": 0.19}}, "list_of_orders": [{"order": "the ground state's order (spins opposed in all of the Sc1–Sc1 pairs at 4.02 Å, all of the Sc2–Sc2 pairs at 4.25 Å, all at 5.75 Å, all at 5.83 Å, none at 5.86 Å and all of the Sc1–Sc2 pairs at 5.89 Å)", "energy_meV_per_magnetic_atom": -10.3}, {"order": "spins opposed in all of the Sc1–Sc1 pairs at 4.02 Å, none of the Sc2–Sc2 pairs at 4.25 Å, all at 5.75 Å, all at 5.83 Å, none at 5.86 Å and none of the Sc1–Sc2 pairs at 5.89 Å", "energy_meV_per_magnetic_atom": -4.3}, {"order": "spins opposed in none of the Sc1–Sc1 pairs at 4.02 Å, all of the Sc2–Sc2 pairs at 4.25 Å, none at 5.75 Å, none at 5.83 Å, none at 5.86 Å and all of the Sc1–Sc2 pairs at 5.89 Å", "energy_meV_per_magnetic_atom": -3.2}, {"order": "parallel spins", "energy_meV_per_magnetic_atom": 0}]}, "structure": {"cell": {"a": 7.108, "b": 12.303, "c": 7.024, "beta": 109.46}, "sites": [["Sc", "4i", 0.2011, 0, 0.78], ["Sc", "8j", 0.2072, 0.1375, 0.2113], ["B", "2a", 0, 0, 0], ["Te", "2d", 0, 0.5, 0.5], ["Te", "4g", 0, 0.3348, 0], ["Te", "4h", 0, 0.1766, 0.5]], "relaxed_in": "r²SCAN", "starting_structure": "a guess, made by putting other elements into another crystal's structure, and relaxing or resizing it with learned potentials"}, "ground_state": {"method": "r²SCAN", "program": "dft", "energy_above_hull_meV_per_atom": 0}, "notes_on_the_results": {"notes": ["By their coarse meshes of k-points, the list's energies can be several meV off.", "Spins are parallel out to 3.46 Å, and opposed in all of the Sc1–Sc1 pairs at 4.02 Å and in all of the Sc2–Sc2 pairs at 4.25 Å. The pairs that Te bridges at over 140° are Sc–Te–Sc at 5.75 to 6.68 Å (161 to 180°), all opposed; and Sc–Te–Sc at 5.86 Å (167°) and 6.23 Å (170°), all parallel. DFT often gives a metal weak moments that the real one lacks, so this one's may not be real.", "This is the lowest state found from 28 collinear starts. The list's distances and energies, per Sc, are from rougher runs with fewer k-points, on the structure relaxed from parallel spins. With the full k-points, and relaxed only where that promised a gain, this state lies 10.3 meV per Sc below parallel spins. Relaxing this order promised next to no gain, so its structure is the one to which the parallel start relaxed. The list leaves out the state without moments, which lies at +3.5."]}}